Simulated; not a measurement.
{"film": "amorphous In–Zn oxide (In:Zn = 2:1)", "defect": "one added F", "series": "Added F atoms in amorphous In–Zn oxide (In:Zn = 2:1), from site to site", "method": "Plane-wave PAW DFT in our DFT code, at the one k-point (¼, ¼, ¼) and at the film's own fixed lattice. r²SCAN found the structures, with the middle of a smooth cutoff at 330 eV in the searches and then at 540 eV. HSE06, DD-PBE0 and HISS are single points at those structures, at 510 eV. DD-PBE0 has 1/ε∞ = 0.246 of exact exchange, by the film's calculated ε∞, and HISS is a double range-separated hybrid. An even number of electrons was relaxed without spin, and then tested for a lower magnetic state in r²SCAN, but not in the hybrids. \"HSE06, relaxed\" is no single point, but has each structure converged again in HSE06. At each charge DFT relaxed starting structures about the site. Where a first round of those gave a form of the wanted sort, with an even number of electrons, a learned potential proposed more. The lowest form of that sort was taken, which needn't be the lowest in the cell. Where hops were searched, it then settled, step by step, into any lower minimum that it reaches with its charge kept, either over less than 0.2 eV or, if that minimum is no hop away, by a way no higher than its lowest hop. The film wasn't annealed about it. Only the ion F⁻ was searched, between the film's atoms or in the place of an O that it pushes out. The first starts lay within about 3.5 Å of the chosen O, and were followed wherever they relaxed to. A hop moves the defect by over 1.5 Å, or changes which anions are bonded to each other. It keeps its charge all the way, and in r²SCAN has a barrier back of at least 0.15 eV. Ways on which the charge leaves for a band weren't aimed at, and don't count. A move of under 2.5 Å counts only if the ion both loses a metal and gains one. Changing places with an O was hardly searched. A hop may only cross the void that it's in, and leaving that can take several times as much, so the lowest doesn't show how mobile it is. A hop's barrier is r²SCAN's highest saddle over the start, with no zero-point energy or correction for images. Where it has several, those within 0.1 eV of that one were tested too, and some lower ones, as where its prefactor is large. Its rate adds the waiting time over any of them that lengthens the wait by a quarter or more in some method. An untested one may still be the slowest. A rate is along that one way, and counts no time in any minimum but the start. A hop's end may fall further. A single hop may be undone, so these aren't the activation energies of diffusion. Climbing-image nudged elastic bands (NEBs) ran towards the likeliest neighbouring minima. A saddle was sought at each hump, and any that converged was relaxed down both sides, until saddles, or NEBs with no hump, joined the two ends, or a few rounds had run. The lowest hops found are given, with each sort of end in turn. Rates are from harmonic transition-state theory with quantum modes and no thermal expansion, times Skodje and Truhlar's tunnelling factor for a parabolic barrier. A prefactor is one saddle's rate divided by exp(−barrier/kT), so it includes the zero-point energy, which the barrier leaves out. Every method's rate has r²SCAN's prefactor, in which any other mode within 15 cm⁻¹ of zero counts as 15. The modes are the whole cell's, at the lower cutoff. Structures and charges are r²SCAN's. A way that was still unjoined after a few rounds of NEBs was dropped, unless those put it under every joined hop, in which case more were run. In, Ga and Zn count as bonded to O, F or N within 2.65, 2.35 and 2.5 Å, and to Cl within 0.35 more. Two anions are bonded within 2.1 Å, or 2.3 with Cl. A metal's count of O leaves out an added O₂. Its bond to O is broken or made if it passes that length by 0.15 Å on both sides.", "film's_making": "The film is modelled by 8 cubic, periodic and stoichiometric cells of 168 atoms, with no surface and no hydrogen of their own. A learned potential cooled each from a melt, at 30 K/ps from 1,900 to 700 K, at no pressure. Most compositions were cooled more slowly, but those like this one then tend to crystallise. r²SCAN relaxed the cells to zero pressure, though a cube keeps a shear stress of about 1 GPa, and aged them: it put a vacancy (neutral, and +2) or a proton at each O, or a hydride beside each metal atom, relaxed, undid that and relaxed again, and kept any form that was over 0.04 eV lower with no O–O or metal–metal bond. A wider search can still find lower ones. A sputtered or ALD film isn't made so, and its structure may differ.", "known_errors": "At 14 sites of seven such defects in two compositions, r²SCAN's search was repeated with about twice the starts and paths. Two, of F and Cl in an O's place, found lower starts and hadn't ended. Of the others' 14 lowest barriers, eight stayed within 0.05 eV, and six fell, by 3 to 23%, so a lower hop is often missed. Converged again in cells four times as large, in r²SCAN at the lower cutoff, 13 barriers moved by 0.06 eV (root mean square; 4% of their mean), and one of them by about 20%. Another, which moves 26 atoms, didn't converge there. At the same structures, 94 r²SCAN barriers, none of them O₂'s, differed in VASP by 0.05 eV (root mean square; 4% of their mean), and the oxide ion's by 9%. Against the RPA at the same structures, 131 barriers of F, Cl, N₂ and the oxide ion differed by 8% in r²SCAN, 4% in HSE06, 5% in DD-PBE0 and 14% in HISS (root mean squares, over their mean of 1.3 eV). These defects' prefactors weren't tested, and nor was the harmonic approximation.", "lab_check": "We know of no measured barrier or rate that is surely this defect's, so these values are unchecked.", "cell": {"atoms": "In48 Zn24 O96", "side_Å": 12.98, "film's_density_g/cm³": 6.48}, "site": "cell 5, site 156, an O that was chosen at random, apart from its cell's others", "charges": [{"charge": "−1", "start": {"it_is": "a fluoride ion", "its_anions": [{"atom": "F", "its_metals_(and_how_many_O_each_has)": "Zn at 2.07 Å (4 O), Zn at 2.08 Å (4 O), Zn at 2.24 Å (4 O)", "Bader_charge_e": -0.81}]}, "search": "42 relaxations at neighbouring places, 37 NEBs and 40 saddles, some of which may be the same", "hops": [{"hop": "F moves to another place", "its_move_Å": 3.16, "its_metals": {"kept": "none", "lost": "Zn3", "gained": "In3"}, "saddles_on_the_way": 2, "film's_change": {"furthest_move": "F by 3.16 Å", "move_over_0.5_Å": "1 F and 2 O", "bonds_broken": "4 In–O", "bonds_made": "3 In–O"}, "saddle": {"its_unstable_mode_moves_most": "F", "its_anions": [{"atom": "F", "its_metals_(and_how_many_O_each_has)": "Zn at 1.98 Å (4 O), In at 2.26 Å (5 O), In at 2.49 Å (5 O)", "Bader_charge_e": -0.81}], "atoms_within_3.5_Å_of_the_moving_F_xyz": "F 0.00 0.00 0.00; Zn -0.25 -1.96 -0.06; In 0.33 -0.08 -2.24; O 1.45 1.51 -1.32; In -1.65 0.69 1.73; O -1.82 -1.37 1.06; O 0.09 1.92 1.73; O -1.32 -1.61 -1.72; O 1.47 -1.72 -1.57; Zn 0.43 2.74 -0.06; Zn 2.71 1.33 0.22; O -2.92 1.14 0.11; Zn 1.38 0.74 2.78; In -3.03 -0.74 -0.81", "imaginary_wavenumber_cm⁻¹": 39}, "end": {"it_is": "a fluoride ion", "its_anions": [{"atom": "F", "its_metals_(and_how_many_O_each_has)": "In at 2.15 Å (5 O), In at 2.29 Å (5 O), In at 2.57 Å (5 O)", "Bader_charge_e": -0.81}]}, "end_over_the_start_eV": {"r²SCAN": 0.48, "HSE06": 0.35, "DD-PBE0": 0.35, "HISS": 0.13, "HSE06, relaxed": 0.31}, "barrier_eV": {"r²SCAN": 0.67}, "barrier's_range_across_methods": {"eV": 0.24, "percent_of_their_mean": 43}, "zero-point_change_eV": 0.04, "other_saddles_that_slow_it": [{"over_r²SCAN's_highest_eV": {"r²SCAN": -0.02, "HSE06": 0.15, "DD-PBE0": 0.14, "HISS": 0.32}, "imaginary_wavenumber_cm⁻¹": 146, "zero-point_change_eV": -0.02, "prefactor_THz": {"100 °C": 31.0, "250 °C": 30.0, "400 °C": 30.0}}], "rates": {"100 °C": {"prefactor_THz": 1.2, "log10_of_the_rate_per_second": {"r²SCAN": 3.0, "HSE06": 4.0, "DD-PBE0": 4.0, "HISS": 3.3}, "range_in_decades": 1.0}, "250 °C": {"prefactor_THz": 1.6, "log10_of_the_rate_per_second": {"r²SCAN": 5.7, "HSE06": 6.5, "DD-PBE0": 6.5, "HISS": 6.2}, "range_in_decades": 0.8}, "400 °C": {"prefactor_THz": 1.8, "log10_of_the_rate_per_second": {"r²SCAN": 7.2, "HSE06": 7.9, "DD-PBE0": 7.9, "HISS": 7.8}, "range_in_decades": 0.7}}, "notes": ["At the saddle, a run in relaxed HSE06 failed.", "Its rates count the other saddle given too, while the barrier and the prefactor beside them are those of r²SCAN's highest alone. A height over it is from single points at both saddles, as the search left them, with spin tested only at a narrow gap."]}, {"hop": "F moves to another place", "its_move_Å": 2.67, "its_metals": {"kept": "Zn", "lost": "Zn2", "gained": "In"}, "saddles_on_the_way": 2, "at_the_highest": "a rearrangement on the way", "film's_change": {"furthest_move": "F by 2.67 Å", "move_over_0.5_Å": "1 F, 4 O, 1 Zn and 1 In", "bonds_broken": "2 In–O and 1 Zn–O", "bonds_made": "2 In–O and 2 Zn–O"}, "saddle": {"its_unstable_mode_moves_most": "O", "its_anions": [{"atom": "F", "its_metals_(and_how_many_O_each_has)": "Zn at 2.02 Å (4 O), In at 2.24 Å (5 O)", "Bader_charge_e": -0.8}], "moving_O's_metals": "Zn at 2.08 Å (4 O), In at 2.10 Å (5 O), In at 2.49 Å (6 O), In at 2.65 Å (6 O)", "atoms_within_3.5_Å_of_the_moving_O_xyz": "O 0.00 0.00 0.00; Zn 0.40 2.04 0.13; In -1.98 -0.69 0.20; In 0.91 -2.19 -0.74; F 2.06 1.28 1.00; In 0.67 -1.34 2.18; O -0.62 -2.53 0.70; Zn -0.93 -0.32 -2.72; O -2.38 0.44 -1.72; O 2.35 -1.76 0.82; O -2.65 1.18 1.04; In 3.24 -0.06 -0.35; O -0.09 0.26 3.30; O -0.29 -2.17 -2.55; O 2.49 -1.43 -1.87; O -0.79 3.19 -1.05", "imaginary_wavenumber_cm⁻¹": 92}, "end": {"it_is": "a fluoride ion", "its_anions": [{"atom": "F", "its_metals_(and_how_many_O_each_has)": "Zn at 1.98 Å (4 O), In at 2.21 Å (5 O)", "Bader_charge_e": -0.79}]}, "end_over_the_start_eV": {"r²SCAN": 0.37, "HSE06": 0.41, "DD-PBE0": 0.41, "HISS": 0.52, "HSE06, relaxed": 0.4}, "barrier_eV": {"r²SCAN": 0.76, "HSE06": 0.82, "DD-PBE0": 0.81, "HISS": 0.9, "HSE06, relaxed": 0.8}, "barrier's_range_across_methods": {"eV": 0.14, "percent_of_their_mean": 17}, "zero-point_change_eV": -0.03, "other_saddles_that_slow_it": [{"over_r²SCAN's_highest_eV": {"r²SCAN": -0.04, "HSE06": -0.11, "DD-PBE0": -0.11, "HISS": -0.26}, "imaginary_wavenumber_cm⁻¹": 70, "zero-point_change_eV": 0.02, "prefactor_THz": {"100 °C": 6.2, "250 °C": 7.4, "400 °C": 8.0}}], "rates": {"100 °C": {"prefactor_THz": 120.0, "log10_of_the_rate_per_second": {"r²SCAN": 2.9, "HSE06": 2.9, "DD-PBE0": 2.9, "HISS": 1.9, "HSE06, relaxed": 3.1}, "range_in_decades": 1.2}, "250 °C": {"prefactor_THz": 120.0, "log10_of_the_rate_per_second": {"r²SCAN": 5.8, "HSE06": 5.9, "DD-PBE0": 5.9, "HISS": 5.4, "HSE06, relaxed": 6.0}, "range_in_decades": 0.6}, "400 °C": {"prefactor_THz": 120.0, "log10_of_the_rate_per_second": {"r²SCAN": 7.4, "HSE06": 7.5, "DD-PBE0": 7.5, "HISS": 7.2, "HSE06, relaxed": 7.6}, "range_in_decades": 0.3}}, "notes": ["Its rates count the other saddle given too, while the barrier and the prefactor beside them are those of r²SCAN's highest alone. A height over it is from single points at both saddles, as the search left them, with spin tested only at a narrow gap. Relaxed HSE06 takes HSE06's."]}], "barriers_of_the_other_hops_that_were_found,_in_r²SCAN_at_the_lower_cutoff_eV": [0.99, 1.61, 1.7, 1.86, 2.09], "notes": ["While its hops were searched, it settled 0.05 eV under the first search's lowest form, in r²SCAN, and they start from there.", "r²SCAN's search also met a minimum 0.44 eV under the start, with the defect 5.2 Å away and 15 of the atoms moved by over 0.5 Å. That may be a gain of the film's own."]}], "note_on_the_runs": "A run of rough relaxations has up to four, with the time of all and the steps of the longest.", "run_times": ["rough r²SCAN relaxations of a search, in our DFT code, 12 runs (169 atoms): 163 to 1,118 s each on 4 vCPUs (AMD EPYC, AMD EPYC 9755, Intel Xeon).", "rough r²SCAN bands, with their saddles and descents, in our DFT code, 37 runs (169 atoms): 154 to 4,097 s each on 4 vCPUs (AMD EPYC, AMD EPYC 9755, Intel Xeon).", "r²SCAN saddle search and single point, in our DFT code, 2 runs (169 atoms): 348 to 516 s each on 8 vCPUs (Intel Xeon).", "single points in HSE06, DD-PBE0, HISS, with the search for lower states, in our DFT code, 4 runs (169 atoms): 38 to 41 s each on one H100.", "r²SCAN relaxation and single point, in our DFT code, 2 runs (169 atoms): 296 to 545 s each on 8 vCPUs (AMD EPYC 9755, Intel Xeon).", "HSE06 relaxation and single point, in our DFT code, 2 runs (169 atoms): 22 s each on one H100.", "the whole cell's rough r²SCAN force constants, by finite differences, in our DFT code, 5 runs (169 atoms): 189 to 233 s each on one H100.", "HSE06 saddle search and single point, in our DFT code (169 atoms): 29 s on one H100.", "single points in r²SCAN, HSE06, DD-PBE0, HISS, with the search for lower states, in our DFT code, 4 runs (169 atoms): 40 to 50 s each on one H100."]}